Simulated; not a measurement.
{"formula": "TlLuP2S6", "space_group": "P2_1", "property": "band gap", "method": {"name": "HSE06, without phonons or spin–orbit coupling, but for the values that name the coupling", "program": "dft", "known_error": "In our tests on 150 semiconductors to which it gave 1 to 4 eV, HSE06 missed the measured gap by 0.3 eV on average, and was up to about 1 eV too narrow in ionic ones."}, "notes": ["HSE06's band edges were sought on its k-mesh, at points where the ground state's bands lie at or near their edges, and where its own levels pointed to a narrower gap. So a place that symmetry doesn't fix is usually taken from those bands, and is only rough.", "The change that spin–orbit coupling makes to the gap is from HSE06 made self-consistent with it.", "Coordinates of k are in the reciprocal axes of the conventional cell."], "values": {"band_gap_eV": 3.09, "gap_type": "indirect", "valence_top_at": "zone-boundary point k = (0.5, 0, −0.5)", "conduction_bottom_at": "Γ", "least_direct_gap_eV": 3.33, "least_direct_gap_at": "near k = (0.43, 0.03, 0.21)", "band_gap_with_spin_orbit_eV": 3.07, "least_direct_gap_with_spin_orbit_eV": 3.15}, "structure": {"cell": {"a": 6.433, "b": 7.2, "c": 10.248, "beta": 93.81}, "sites": [["Tl", "2a", 0.1865, 0, 0.5009], ["Lu", "2a", 0.2839, 0.7759, 0.9989], ["P", "2a", 0.1665, 0.289, 0.8333], ["P", "2a", 0.2994, 0.518, 0.7188], ["S", "2a", 0.0937, 0.7235, 0.7404], ["S", "2a", 0.1086, 0.7012, 0.2458], ["S", "2a", 0.1203, 0.4137, 0.0096], ["S", "2a", 0.3357, 0.4317, 0.5385], ["S", "2a", 0.3998, 0.0936, 0.8442], ["S", "2a", 0.4452, 0.0851, 0.1584]], "relaxed_in": "r²SCAN", "starting_structure": "a guess, made by putting other elements into another crystal's structure, and relaxing or resizing it with learned potentials"}, "ground_state": {"method": "r²SCAN", "program": "dft", "energy_above_hull_meV_per_atom": 0, "band_gap_eV": 2.57, "band_gap_with_spin_orbit_eV": 2.55, "magnetic_order": "none"}, "run_times": {"this_property": ["HSE06 single point with band energies, 2 runs (20 atoms): 16 s (12 k-points, bands at 2 k-points) and 79 s (24 k-points, bands at 6 k-points) on 16 vCPUs.", "HSE06+SOC single point with band energies (20 atoms, 12 k-points, bands at 2 k-points): 3.0 min on 32 vCPUs (Intel Xeon).", "Together these used 2.0 vCPU-hours."]}}